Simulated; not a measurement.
{"material": "amorphous Si₈₀Sc₂₀ oxide", "family": "silicate, aluminate and oxynitride glasses", "design": {"Al": 0, "Mg": 0, "Sr": 0, "La": 0, "Y": 0, "Sc": 20, "Ta": 0, "Ti": 0, "nitrogen": 0}, "nominal_atomic_percent": {"Si": 27.59, "Sc": 6.9, "O": 65.52}, "method": "One small cell of this glass, which a learned potential quenched from the melt. r²SCAN in the DFT code relaxed the atoms without spin, in a cell whose volume the potential had set, and HSE06 was run on the result. A gap lies between a cell's highest filled and lowest empty levels at Γ, so tail and defect states count. The formation energy is from the elements' crystals and O₂ and N₂ molecules, with no correction. The quench is many orders of magnitude faster than any real melt's, and the glass has no hydrogen or pores, so a deposited film may be denser or lighter. This composition may crystallise or unmix when it is really melted.", "check_against_measurements": "None of these values has been checked against measurements.", "atoms_in_the_cell": {"O": 52, "Sc": 4, "Si": 23}, "shows_crystalline_order": false, "formation_energy_ev_per_atom": -3.013, "r2scan_gap_ev": 4.494, "hse06_gap_ev": 5.877, "relaxation": {"converged": true, "steps": 8, "energy_change_ev": -0.105, "largest_force_left_ev_per_angstrom": 0.035}, "structure_from_the_learned_potential": {"cubic_cell_side_angstrom": 10.558, "positions_angstrom": {"O": [[6.263, 6.782, 5.378], [1.091, 6.494, 5.298], [5.56, 5.016, 7.031], [8.629, 5.463, 4.859], [3.237, 0.512, 1.537], [7.382, 9.855, 8.241], [2.881, 4.073, 2.77], [8.15, 8.733, 5.396], [4.563, 2.123, 3.261], [9.956, 9.268, 8.931], [10.552, 9.752, 4.804], [4.834, 9.61, 4.738], [1.844, 2.11, 7.24], [2.993, 3.461, 0.204], [1.537, 9.347, 0.07], [5.835, 10.556, 2.203], [3.709, 5.9, 1.133], [1.292, 9.684, 2.575], [5.065, 3.715, 9.238], [8.454, 1.884, 9.542], [9.834, 5.097, 2.491], [2.826, 7.046, 3.421], [3.616, 1.483, 9.11], [9.867, 6.0, 7.151], [5.138, 2.014, 0.67], [9.333, 5.771, 10.508], [8.928, 0.687, 6.28], [7.297, 5.313, 2.619], [1.651, 10.393, 8.319], [6.696, 2.72, 7.404], [3.012, 3.176, 5.224], [8.407, 0.294, 3.765], [2.587, 8.616, 5.605], [2.415, 0.393, 4.554], [8.078, 7.374, 8.732], [0.396, 3.861, 5.602], [8.882, 1.281, 1.559], [1.244, 5.242, 0.9], [0.202, 1.435, 3.463], [1.848, 4.786, 7.209], [3.516, 8.522, 1.43], [7.362, 4.907, 8.895], [5.048, 4.5, 4.4], [10.09, 3.32, 0.569], [8.074, 9.188, 0.15], [7.576, 8.088, 2.626], [5.366, 7.127, 2.669], [6.861, 6.586, 0.404], [0.213, 0.933, 10.277], [3.701, 0.221, 6.807], [8.54, 3.065, 3.521], [3.707, 6.301, 5.749]], "Sc": [[6.327, 8.474, 4.313], [7.641, 10.011, 1.793], [8.277, 6.748, 6.266], [7.8, 1.178, 7.814]], "Si": [[3.437, 9.994, 5.414], [7.917, 6.115, 9.794], [0.527, 5.369, 6.348], [1.011, 0.049, 3.867], [5.143, 5.603, 5.608], [8.589, 4.725, 3.453], [2.397, 9.688, 1.39], [2.535, 7.126, 5.019], [2.735, 0.929, 7.881], [6.194, 4.032, 8.142], [6.85, 6.739, 2.015], [4.703, 1.123, 1.97], [4.206, 2.65, 10.065], [0.643, 10.108, 9.526], [8.345, 8.976, 9.152], [3.804, 7.132, 2.15], [3.885, 3.451, 3.893], [9.54, 1.892, 0.123], [1.83, 3.397, 6.298], [9.021, 10.105, 5.187], [10.248, 4.878, 0.955], [9.184, 1.651, 3.156], [2.69, 4.635, 1.255]]}}, "structure_relaxed_by_dft": {"cubic_cell_side_angstrom": 10.558, "positions_angstrom": {"O": [[6.291, 6.781, 5.344], [1.111, 6.5, 5.325], [5.657, 4.97, 6.95], [8.645, 5.428, 4.873], [3.247, 0.531, 1.519], [7.457, 9.828, 8.184], [2.818, 4.103, 2.757], [8.155, 8.726, 5.402], [4.539, 2.175, 3.204], [9.978, 9.231, 9.004], [0.001, 9.713, 4.784], [4.828, 9.607, 4.746], [1.777, 2.097, 7.166], [2.935, 3.506, 0.187], [1.648, 9.307, 0.037], [5.858, 0.089, 2.16], [3.676, 5.929, 1.152], [1.291, 9.697, 2.538], [4.966, 3.808, 9.191], [8.513, 1.799, 9.546], [9.852, 5.045, 2.517], [2.856, 7.05, 3.475], [3.541, 1.552, 9.074], [9.877, 6.002, 7.149], [5.098, 2.071, 0.603], [9.287, 5.719, 10.542], [8.978, 0.685, 6.268], [7.314, 5.313, 2.641], [1.607, 10.409, 8.296], [6.643, 2.645, 7.505], [3.017, 3.196, 5.201], [8.41, 0.269, 3.772], [2.574, 8.635, 5.644], [2.42, 0.381, 4.543], [8.087, 7.356, 8.764], [0.401, 3.894, 5.568], [8.883, 1.253, 1.573], [1.208, 5.29, 0.882], [0.196, 1.417, 3.482], [1.851, 4.767, 7.2], [3.565, 8.558, 1.517], [7.33, 4.887, 8.917], [5.004, 4.561, 4.336], [10.114, 3.282, 0.573], [8.03, 9.218, 0.139], [7.568, 8.088, 2.644], [5.377, 7.114, 2.69], [6.854, 6.582, 0.426], [0.259, 0.865, 10.365], [3.694, 0.243, 6.808], [8.531, 3.045, 3.54], [3.744, 6.332, 5.804]], "Sc": [[6.324, 8.477, 4.337], [7.644, 10.004, 1.794], [8.302, 6.728, 6.262], [7.852, 1.162, 7.813]], "Si": [[3.431, 9.996, 5.43], [7.894, 6.098, 9.811], [0.544, 5.371, 6.355], [1.007, 0.028, 3.858], [5.16, 5.612, 5.579], [8.593, 4.699, 3.466], [2.435, 9.695, 1.386], [2.558, 7.134, 5.069], [2.683, 0.953, 7.849], [6.174, 4.01, 8.143], [6.859, 6.734, 2.033], [4.7, 1.181, 1.912], [4.141, 2.716, 10.021], [0.679, 10.073, 9.557], [8.36, 8.962, 9.157], [3.816, 7.142, 2.196], [3.853, 3.492, 3.854], [9.574, 1.835, 0.139], [1.819, 3.407, 6.26], [9.036, 10.093, 5.197], [10.23, 4.842, 0.963], [9.181, 1.631, 3.165], [2.651, 4.674, 1.245]]}}, "run_times": ["a learned potential's quench at 7 K/ps in LAMMPS, 4 melts to a run, 4 runs (400 to 403 atoms): 4,394 to 4,517 s each on 4 vCPUs (AMD EPYC).", "a learned potential's quench of 6 small cells in LAMMPS (81 atoms): 215 s on 4 vCPUs (AMD EPYC).", "r²SCAN relaxation, 6 runs (79 to 81 atoms): 36 to 144 s each on 16 vCPUs (AMD EPYC, Intel Xeon).", "r²SCAN single point, 6 runs (79 to 81 atoms): 6 to 30 s each on 16 vCPUs (AMD EPYC, Intel Xeon).", "HSE06 single point, 6 runs (79 to 81 atoms): 28 to 114 s each on 16 vCPUs (AMD EPYC, Intel Xeon)."]}